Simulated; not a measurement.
{"material": "amorphous Al₆₅Si₂₃La₁₂ oxide", "family": "silicate, aluminate and oxynitride glasses", "design": {"Al": 65, "Mg": 0, "Sr": 0, "La": 12, "Y": 0, "Sc": 0, "Ta": 0, "Ti": 0, "nitrogen": 0}, "nominal_atomic_percent": {"Al": 24.86, "Si": 8.79, "La": 4.59, "O": 61.76}, "method": "One small cell of this glass, which a learned potential quenched from the melt. r²SCAN in the DFT code relaxed the atoms without spin, in a cell whose volume the potential had set, and HSE06 was run on the result. A gap lies between a cell's highest filled and lowest empty levels at Γ, so tail and defect states count. The formation energy is from the elements' crystals and O₂ and N₂ molecules, with no correction. The quench is many orders of magnitude faster than any real melt's, and the glass has no hydrogen or pores, so a deposited film may be denser or lighter. This composition may crystallise or unmix when it is really melted.", "check_against_measurements": "None of these values has been checked against measurements.", "atoms_in_the_cell": {"Al": 20, "La": 4, "O": 50, "Si": 7}, "shows_crystalline_order": false, "formation_energy_ev_per_atom": -3.169, "r2scan_gap_ev": 4.335, "hse06_gap_ev": 5.538, "relaxation": {"converged": true, "steps": 7, "energy_change_ev": -0.084, "largest_force_left_ev_per_angstrom": 0.036}, "structure_from_the_learned_potential": {"cubic_cell_side_angstrom": 10.159, "positions_angstrom": {"Al": [[2.558, 5.992, 5.006], [2.799, 3.356, 8.694], [0.37, 2.178, 3.471], [2.001, 3.266, 5.794], [0.275, 2.48, 0.507], [4.773, 7.932, 0.186], [9.941, 6.228, 6.894], [8.907, 3.88, 5.28], [5.651, 4.22, 9.404], [9.862, 3.482, 8.029], [3.014, 0.448, 2.614], [5.359, 0.838, 4.712], [8.577, 6.601, 4.104], [2.703, 7.289, 1.93], [9.074, 8.654, 8.67], [8.404, 5.759, 9.616], [8.624, 9.708, 3.212], [6.251, 6.09, 1.75], [6.35, 6.979, 7.854], [4.643, 1.275, 10.007]], "La": [[7.432, 1.44, 8.02], [2.346, 7.738, 8.159], [5.094, 7.795, 4.194], [3.217, 3.654, 2.04]], "O": [[7.942, 9.76, 9.665], [7.898, 7.191, 8.696], [10.159, 7.807, 7.546], [5.611, 4.537, 2.546], [5.946, 2.442, 9.535], [6.811, 5.206, 0.162], [4.949, 7.51, 8.666], [7.792, 3.718, 3.969], [4.591, 6.943, 1.823], [3.002, 7.789, 0.197], [7.185, 9.936, 2.181], [9.241, 2.563, 9.379], [3.555, 1.593, 8.578], [1.742, 3.168, 10.109], [5.494, 2.306, 3.837], [1.412, 6.076, 6.297], [8.802, 5.678, 5.647], [2.747, 4.325, 4.535], [6.589, 7.755, 0.781], [2.852, 7.171, 3.752], [3.98, 4.234, 9.793], [8.667, 8.356, 4.624], [9.922, 5.87, 3.344], [6.653, 7.69, 6.256], [8.63, 3.038, 6.812], [9.458, 5.173, 8.28], [4.223, 9.986, 3.781], [5.713, 4.483, 5.262], [3.805, 1.413, 1.335], [7.047, 6.641, 3.257], [2.029, 9.188, 1.98], [6.767, 9.916, 4.897], [5.39, 9.794, 0.114], [8.306, 9.575, 7.132], [3.705, 3.905, 7.106], [5.136, 1.031, 6.485], [1.788, 5.714, 1.719], [0.365, 3.246, 4.91], [0.37, 8.869, 9.798], [9.615, 8.755, 2.124], [9.44, 5.654, 0.784], [0.388, 0.897, 1.144], [1.355, 3.403, 7.51], [0.191, 3.509, 2.068], [2.045, 1.78, 3.192], [4.1, 6.319, 6.023], [2.644, 1.655, 5.985], [3.161, 9.521, 7.203], [5.904, 5.161, 7.766], [9.368, 0.97, 3.777]], "Si": [[7.658, 8.912, 5.815], [0.54, 9.447, 1.165], [6.931, 9.358, 0.717], [4.798, 4.901, 6.505], [0.234, 5.225, 1.973], [6.194, 3.748, 3.867], [3.574, 0.892, 7.027]]}}, "structure_relaxed_by_dft": {"cubic_cell_side_angstrom": 10.159, "positions_angstrom": {"Al": [[2.53, 5.977, 5.009], [2.796, 3.346, 8.694], [0.35, 2.163, 3.464], [1.992, 3.234, 5.777], [0.277, 2.478, 0.509], [4.781, 7.926, 0.176], [9.946, 6.247, 6.896], [8.9, 3.879, 5.274], [5.633, 4.22, 9.396], [9.86, 3.481, 8.029], [2.992, 0.453, 2.625], [5.34, 0.858, 4.72], [8.577, 6.61, 4.11], [2.702, 7.285, 1.916], [9.08, 8.656, 8.668], [8.409, 5.755, 9.621], [8.631, 9.708, 3.186], [6.255, 6.098, 1.76], [6.364, 6.965, 7.862], [4.641, 1.272, 10.019]], "La": [[7.428, 1.449, 8.009], [2.355, 7.775, 8.14], [5.06, 7.801, 4.233], [3.198, 3.657, 2.053]], "O": [[7.97, 9.754, 9.685], [7.908, 7.19, 8.712], [10.153, 7.829, 7.528], [5.602, 4.541, 2.541], [5.934, 2.441, 9.503], [6.805, 5.196, 0.151], [4.963, 7.499, 8.662], [7.794, 3.716, 3.955], [4.592, 6.957, 1.83], [3.013, 7.787, 0.186], [7.185, 9.921, 2.178], [9.246, 2.562, 9.375], [3.541, 1.57, 8.588], [1.745, 3.157, 10.112], [5.49, 2.306, 3.819], [1.42, 6.075, 6.329], [8.804, 5.677, 5.656], [2.732, 4.317, 4.534], [6.588, 7.746, 0.769], [2.847, 7.152, 3.749], [3.97, 4.241, 9.803], [8.655, 8.373, 4.618], [9.94, 5.872, 3.37], [6.669, 7.672, 6.26], [8.619, 3.052, 6.817], [9.486, 5.179, 8.293], [4.202, 9.995, 3.799], [5.711, 4.46, 5.257], [3.801, 1.412, 1.347], [7.051, 6.65, 3.258], [2.019, 9.188, 1.98], [6.718, 9.896, 4.919], [5.404, 9.797, 0.105], [8.296, 9.579, 7.131], [3.72, 3.89, 7.126], [5.188, 1.114, 6.511], [1.771, 5.724, 1.707], [0.348, 3.227, 4.909], [0.399, 8.889, 9.782], [9.607, 8.747, 2.092], [9.416, 5.675, 0.812], [0.372, 0.906, 1.175], [1.351, 3.381, 7.5], [0.199, 3.52, 2.069], [2.04, 1.797, 3.204], [4.085, 6.3, 6.023], [2.68, 1.641, 5.974], [3.291, 9.505, 7.146], [5.909, 5.152, 7.754], [9.329, 0.979, 3.78]], "Si": [[7.646, 8.914, 5.815], [0.541, 9.46, 1.157], [6.938, 9.342, 0.716], [4.795, 4.889, 6.499], [0.231, 5.232, 1.986], [6.191, 3.748, 3.853], [3.622, 0.905, 7.029]]}}, "run_times": ["a learned potential's quench at 7 K/ps in LAMMPS, 4 melts to a run, 4 runs (400 atoms): 3,576 to 4,185 s each on 4 vCPUs (AMD EPYC).", "a learned potential's quench of 6 small cells in LAMMPS (81 atoms): 307 s on 4 vCPUs (AMD EPYC).", "r²SCAN relaxation, 6 runs (81 atoms): 26 to 65 s each on 16 vCPUs (AMD EPYC, Intel Xeon).", "r²SCAN single point, 6 runs (81 atoms): 6 to 24 s each on 16 vCPUs (AMD EPYC, Intel Xeon).", "HSE06 single point, 6 runs (81 atoms): 13 to 32 s each on 16 vCPUs (AMD EPYC, Intel Xeon)."]}